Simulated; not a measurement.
{"film": "amorphous In–Si–Zn oxide (In:Si:Zn = 3:1:2)", "defect": "an oxygen vacancy", "series": "Oxygen vacancies in amorphous In–Si–Zn oxide (In:Si:Zn = 3:1:2), from site to site", "method": "Plane-wave PAW DFT in our DFT code, at the one k-point (¼, ¼, ¼) and at the film's own fixed lattice. r²SCAN found the structures, with the middle of a smooth cutoff at 330 eV in the searches and then at 540 eV. HSE06, DD-PBE0 and HISS are single points at those structures, at 510 eV. DD-PBE0 has 1/ε∞ = 0.282 of exact exchange, by the film's calculated ε∞, and HISS is a double range-separated hybrid. An even number of electrons was relaxed without spin, and then tested for a lower magnetic state in r²SCAN, but in the hybrids only at saddles with a narrow gap. \"HSE06, relaxed\" is no single point, but has each structure converged again in HSE06. At each charge DFT relaxed starting structures about the site, and for a full shell that stayed there a learned potential proposed more. The lowest form at the site was taken, which needn't be the lowest in the cell. Where hops were searched, it then settled, step by step, into any lower minimum that it reaches with its electrons kept, either over less than 0.2 eV or, if that minimum is no hop away, by a way no higher than its lowest hop. Values are for the settled form unless they say otherwise. A vacancy lies at that O site of the perfect film which is left over when all O are matched to those by the least movement, so it can move while trapped electrons stay on some of the same metals. An ionised one often settles at another site, and its main level then includes that move. Annealing, which wasn't done, would let an ionised one find lower sites and the glass close up further about it, and so raise its levels. Where no other start held two electrons, some moved metals or an O by 1 to 3 Å to make room for them, and how fast such a form arises is unknown. A hop moves an O or H by over 1.5 Å to another site, or changes what an H is bonded to. It keeps any trapped electrons at every minimum and saddle on its way, and in r²SCAN has a barrier back of at least 0.15 eV. Its barrier is r²SCAN's highest saddle over the start, with no zero-point energy or correction for images. Where it has several, those within 0.1 eV of that one were tested too, and some lower ones, as where its prefactor is large. Its rate adds the waiting time over any of them that lengthens the wait by a quarter or more in some method. An untested one may still be the slowest. A rate is along that one way, and counts no time in any minimum but the start. A hop's end may fall further. A single hop may be undone, so these aren't the activation energies of diffusion. Climbing-image nudged elastic bands (NEBs) ran towards the likeliest neighbouring minima. A saddle was sought at each hump, and any that converged was relaxed down both sides, until saddles, or NEBs with no hump, joined the two ends, or a few rounds had run. The lowest hops found are given, with each sort of end in turn. Rates are from harmonic transition-state theory with quantum modes and no thermal expansion, times Skodje and Truhlar's tunnelling factor for a parabolic barrier. A prefactor is one saddle's rate divided by exp(−barrier/kT), so it includes the zero-point energy, which the barrier leaves out. Every method's rate has r²SCAN's prefactor, in which any other mode within 15 cm⁻¹ of zero counts as 15. The modes are the whole cell's, at the lower cutoff. Structures and charges are r²SCAN's. A metal counts as bonded to O and to H within 2.65 and 2.45 Å for In, 2.15 and 1.95 Å for Si and 2.5 and 2.25 Å for Zn. A bond to O is broken or made if it passes that by 0.15 Å on both sides. Coordinates are in Å from the O, the vacant site, the H or the middle of two H.", "film's_making": "The film is modelled by 6 cubic and periodic cells of 145 atoms, with no surface and no hydrogen of their own. They're fully oxidised (In at +3, Si at +4, Zn at +2), so no cation dopes them, and they have no carriers. A learned potential cooled each from a melt, at 30 K/ps from 1,900 to 700 K, at no pressure. Its cations began mixed at random, and cells so small can't show whether they would separate. r²SCAN relaxed the cells to zero pressure, though a cube keeps a shear stress, mostly of 1 to 2 GPa, and aged them: it put a vacancy (neutral, and +2) or a proton at each O, or a hydride beside each metal atom, relaxed, undid that and relaxed again, and kept forms that were over 0.04 eV lower with no O–O or metal–metal bond. A wider search can still find lower ones. A sputtered or ALD film isn't made so, and its structure may differ.", "known_errors": "A random sample of defects was repeated, across some tens of amorphous oxides of In or Sn with various other cations. At the same structures, 55 r²SCAN barriers differed in VASP by 0.04 eV (root mean square; 5% of their mean). Against the RPA at the same structures, 227 barriers differed by 14% of their mean in r²SCAN, 8% in HSE06, 7% in DD-PBE0 and 18% in HISS (root mean squares). On average r²SCAN's were 7% lower, and HISS's 7% higher. The following tests are of the same methods in amorphous In–Ga–Zn oxides, and not in this film. At 34 sites r²SCAN's search was repeated with twice the effort and another seed. Of their 50 lowest barriers, 37 stayed within 0.05 eV. The rest moved by a median of 24%, and three several-fold, mostly as the defect began in another form. At the full cutoff and with opposite finite differences, 12 hops' r²SCAN prefactors moved by 0.08 of a decade (root mean square; 20%), but the harmonic approximation itself wasn't tested. Converged again in cells eight times as large, in r²SCAN at the lower cutoff, 61 barriers moved by 0.10 eV (root mean square; 12% of their mean), and most where the defect rearranges the film widely. Nine more had saddles whose filled level lay over r²SCAN's conduction edge or within 0.3 eV of it, and at least four of those ionised. Even with their electrons kept at the defect, the nine fell by 25% on average (17% in HSE06 at those structures), and two by over 75%. ", "lab_check": "Nothing that this method gives for defects in this film has been checked against measurements. Against six measured amorphous oxides with Sn or Mg, HSE06's gaps were on average 31% too narrow, and HISS's and DD-PBE0's 12 and 15% off (root mean squares). What follows is of the same method in oxides of In, Ga and Zn alone. We found no measured barrier or rate that is known to be this defect's, so these values are unchecked. Models of films' anneals and transistors' drift that were built on like calculations have missed their tests against measurements.", "cell": {"atoms": "In30 Si10 Zn20 O85", "side_Å": 12.33, "film's_density_g/cm³": 5.81}, "site": "cell 2, site 100 (In3), an O that was chosen at random, apart from its cell's others", "charges": [{"charge": "+2", "start": {"vacant_O_site_in_the_perfect_film": {"its_metals_(and_how_many_O_each_has)": "In at 2.03 Å (5 O), In at 2.06 Å (5 O), In at 2.18 Å (6 O)", "Bader_charge_e": -1.26, "electron's_potential_energy_over_the_mean_at_O_eV": 0.19}}, "search": "14 relaxations at neighbouring places, 38 NEBs and 39 saddles", "hops": [{"hop": "the vacancy moves", "saddles_on_the_way": 2, "film's_change": {"furthest_move": "O by 1.82 Å", "move_over_0.5_Å": "4 O, 1 Si and 4 Zn", "bonds_broken": "4 In–O and 5 Zn–O", "bonds_made": "2 In–O and 3 Zn–O"}, "saddle": {"its_unstable_mode_moves_most": "O", "moving_O's_metals": "Si at 1.63 Å (4 O), In at 2.06 Å (4 O)", "atoms_within_3.5_Å_of_the_moving_O_xyz": "O 0.00 0.00 0.00; Si -0.05 -1.40 -0.84; In 1.12 0.67 1.59; O -1.56 -1.48 -1.43; O 1.21 -1.39 -1.87; O -0.79 2.05 -1.59; In 0.87 0.98 -2.38; O 0.04 -2.81 0.01; O 2.69 1.17 0.39; O 0.97 -1.05 2.68; In -2.39 0.36 -1.95; In -1.66 2.77 0.44", "imaginary_wavenumber_cm⁻¹": 121}, "end": {"metals_about_the_emptied_site": "SiZn2"}, "end_over_the_start_eV": {"r²SCAN": -0.36, "HSE06": -0.32, "DD-PBE0": -0.3, "HISS": -0.24, "HSE06, relaxed": -0.32}, "barrier_eV": {"r²SCAN": 0.33, "HSE06": 0.44, "DD-PBE0": 0.49, "HISS": 0.68, "HSE06, relaxed": 0.44}, "barrier's_range_across_methods": {"eV": 0.36, "percent_of_their_mean": 75}, "zero-point_change_eV": -0.1, "other_saddles_that_slow_it": [{"over_r²SCAN's_highest_eV": {"r²SCAN": -0.05, "HSE06": -0.05, "DD-PBE0": -0.06, "HISS": -0.09}, "imaginary_wavenumber_cm⁻¹": 135, "zero-point_change_eV": -0.09, "prefactor_THz": {"100 °C": 260.0, "250 °C": 180.0, "400 °C": 150.0}}], "rates": {"100 °C": {"prefactor_THz": 860.0, "log10_of_the_rate_per_second": {"r²SCAN": 10.3, "HSE06": 8.7, "DD-PBE0": 8.1, "HISS": 5.6, "HSE06, relaxed": 8.8}, "range_in_decades": 4.7}, "250 °C": {"prefactor_THz": 560.0, "log10_of_the_rate_per_second": {"r²SCAN": 11.3, "HSE06": 10.2, "DD-PBE0": 9.7, "HISS": 8.0, "HSE06, relaxed": 10.2}, "range_in_decades": 3.3}, "400 °C": {"prefactor_THz": 460.0, "log10_of_the_rate_per_second": {"r²SCAN": 11.9, "HSE06": 11.0, "DD-PBE0": 10.7, "HISS": 9.3, "HSE06, relaxed": 11.0}, "range_in_decades": 2.5}}, "notes": ["Its rates count the other saddle given too, while the barrier and the prefactor beside them are those of r²SCAN's highest alone. A height over it is from single points at both saddles, as the search left them, with spin tested only at a narrow gap. Relaxed HSE06 takes HSE06's."]}, {"hop": "the vacancy moves", "saddles_on_the_way": 2, "film's_change": {"furthest_move": "O by 1.98 Å", "move_over_0.5_Å": "8 O, 3 Zn and 3 In", "bonds_broken": "5 In–O and 6 Zn–O", "bonds_made": "4 In–O and 3 Zn–O"}, "saddle": {"its_unstable_mode_moves_most": "O", "moving_O's_metals": "In at 1.95 Å (4 O), In at 2.08 Å (5 O), Zn at 2.23 Å (5 O)", "atoms_within_3.5_Å_of_the_moving_O_xyz": "O 0.00 0.00 0.00; In -0.82 1.02 -1.45; In 1.70 -1.15 -0.36; Zn 0.66 1.00 1.88; O -0.72 -0.58 2.42; O 2.22 -0.10 1.48; In -2.35 -0.95 1.15; O -2.84 1.13 0.91; O -0.04 0.31 -3.27; O -2.48 0.05 -2.23; O -0.60 2.41 2.25; O 1.78 -2.91 0.63", "imaginary_wavenumber_cm⁻¹": 61}, "end": {"metals_about_the_emptied_site": "InZn2"}, "end_over_the_start_eV": {"r²SCAN": 0.47, "HSE06": 0.54, "DD-PBE0": 0.51, "HISS": 0.41, "HSE06, relaxed": 0.54}, "barrier_eV": {"r²SCAN": 0.62, "HSE06": 0.58, "DD-PBE0": 0.54, "HISS": 0.41, "HSE06, relaxed": 0.6}, "barrier's_range_across_methods": {"eV": 0.21, "percent_of_their_mean": 39}, "zero-point_change_eV": 0.03, "rates": {"100 °C": {"prefactor_THz": 1.1, "log10_of_the_rate_per_second": {"r²SCAN": 3.6, "HSE06": 4.2, "DD-PBE0": 4.7, "HISS": 6.5, "HSE06, relaxed": 3.9}, "range_in_decades": 2.9}, "250 °C": {"prefactor_THz": 1.3, "log10_of_the_rate_per_second": {"r²SCAN": 6.1, "HSE06": 6.5, "DD-PBE0": 6.9, "HISS": 8.1, "HSE06, relaxed": 6.3}, "range_in_decades": 2.1}, "400 °C": {"prefactor_THz": 1.3, "log10_of_the_rate_per_second": {"r²SCAN": 7.4, "HSE06": 7.8, "DD-PBE0": 8.1, "HISS": 9.0, "HSE06, relaxed": 7.6}, "range_in_decades": 1.6}}, "notes": ["In HSE06, DD-PBE0 and HISS there is little or no barrier back, so the end wouldn't last."]}, {"hop": "the vacancy moves", "saddles_on_the_way": 2, "film's_change": {"furthest_move": "O by 1.94 Å", "move_over_0.5_Å": "10 O, 3 Zn, 1 In and 1 Si", "bonds_broken": "4 In–O and 3 Zn–O", "bonds_made": "5 In–O and 2 Zn–O"}, "saddle": {"its_unstable_mode_moves_most": "O", "moving_O's_metals": "In at 2.13 Å (5 O), In at 2.22 Å (5 O), In at 2.26 Å (6 O)", "atoms_within_3.5_Å_of_the_moving_O_xyz": "O 0.00 0.00 0.00; In 1.60 -0.65 -1.24; In -1.05 1.17 1.56; In -1.64 -1.27 -0.90; O -2.57 0.12 0.52; O 1.70 -2.24 0.31; In -0.08 1.98 -2.09; In 1.66 -1.00 2.14; O 0.72 2.08 1.97; O 0.26 -1.47 -2.62; O 1.78 1.13 -2.21; O -0.77 -3.08 -0.46", "imaginary_wavenumber_cm⁻¹": 137}, "end": {"metals_about_the_emptied_site": "In4"}, "end_over_the_start_eV": {"r²SCAN": -0.11, "HSE06": -0.1, "DD-PBE0": -0.1, "HISS": -0.09, "HSE06, relaxed": -0.09}, "barrier_eV": {"r²SCAN": 0.74, "HSE06": 0.78, "DD-PBE0": 0.79, "HISS": 0.85, "HSE06, relaxed": 0.78}, "barrier's_range_across_methods": {"eV": 0.11, "percent_of_their_mean": 13}, "zero-point_change_eV": -0.02, "rates": {"100 °C": {"prefactor_THz": 7.7, "log10_of_the_rate_per_second": {"r²SCAN": 2.8, "HSE06": 2.4, "DD-PBE0": 2.2, "HISS": 1.4, "HSE06, relaxed": 2.4}, "range_in_decades": 1.4}, "250 °C": {"prefactor_THz": 7.0, "log10_of_the_rate_per_second": {"r²SCAN": 5.7, "HSE06": 5.3, "DD-PBE0": 5.2, "HISS": 4.7, "HSE06, relaxed": 5.4}, "range_in_decades": 1.0}, "400 °C": {"prefactor_THz": 6.6, "log10_of_the_rate_per_second": {"r²SCAN": 7.2, "HSE06": 7.0, "DD-PBE0": 6.9, "HISS": 6.5, "HSE06, relaxed": 7.0}, "range_in_decades": 0.8}}}]}, {"charge": "0", "start": {"vacant_O_site_in_the_perfect_film": {"its_metals_(and_how_many_O_each_has)": "In at 2.03 Å (5 O), In at 2.06 Å (5 O), In at 2.18 Å (6 O)", "Bader_charge_e": -1.26, "electron's_potential_energy_over_the_mean_at_O_eV": 0.19}, "trapped_electrons": {"of_the_highest_filled_level": "In with 4 O has 18% (and gains 0.55 e), In with 4 O has 17% (and gains 0.56 e)", "closest_of_those_metals": "In–In at 2.74 Å, against 3.19 in the perfect film"}}, "search": "15 relaxations at neighbouring places, 11 NEBs and 11 saddles", "ionising": "It can give electrons to the conduction band. In r²SCAN the lowest such way found has its top 2.19 eV over the start. That is only an upper bound, and has no rate, since the band lies well over its true edge at this k-point.", "hops": [{"hop": "the vacancy moves", "saddles_on_the_way": 1, "film's_change": {"furthest_move": "O by 2.63 Å", "move_over_0.5_Å": "1 O and 1 In", "bonds_broken": "4 In–O", "bonds_made": "2 In–O"}, "saddle": {"its_unstable_mode_moves_most": "O", "moving_O's_metals": "In at 2.07 Å (4 O), In at 2.11 Å (6 O), In at 2.55 Å (5 O)", "atoms_within_3.5_Å_of_the_moving_O_xyz": "O 0.00 0.00 0.00; In 0.83 1.81 -0.55; In -1.27 -0.21 1.68; In 2.50 -0.29 0.41; O -2.18 -1.75 0.53; O 0.79 1.02 -2.55; O 0.28 0.24 3.04; O -1.70 1.95 1.73; In -0.38 -0.70 -3.15; In -3.07 -0.53 -1.12; O 2.68 -1.35 -1.66", "imaginary_wavenumber_cm⁻¹": 200}, "end": {"trapped_electrons": {"of_the_highest_filled_level": "In with 5 O has 13% (and gains 0.42 e), In with 5 O has 12% (and gains 0.39 e), In with 5 O has 7% (and gains 0.19 e)", "closest_of_those_metals": "In–In at 3.21 Å, against 3.21 in the perfect film"}, "metals_about_the_emptied_site": "In4"}, "end_over_the_start_eV": {"r²SCAN": 1.55, "HSE06": 1.7, "DD-PBE0": 1.79, "HISS": 2.09, "HSE06, relaxed": 1.6}, "barrier_eV": {"r²SCAN": 2.05, "HSE06": 2.32, "DD-PBE0": 2.49, "HISS": 2.87, "HSE06, relaxed": 2.33}, "barrier's_range_across_methods": {"eV": 0.82, "percent_of_their_mean": 34}, "zero-point_change_eV": -0.07, "rates": {"100 °C": {"prefactor_THz": 430.0, "log10_of_the_rate_per_second": {"DD-PBE0": -19.0}}, "250 °C": {"prefactor_THz": 340.0, "log10_of_the_rate_per_second": {"DD-PBE0": -9.4}}, "400 °C": {"prefactor_THz": 310.0, "log10_of_the_rate_per_second": {"DD-PBE0": -4.1}}}, "notes": ["At the saddle, in r²SCAN, HSE06, HISS and relaxed HSE06, the highest filled level lies over the conduction edge or within 0.3 eV of it, so in a larger cell the band may take its electrons.", "At the end, in r²SCAN, the highest filled level lies over the conduction edge or within 0.3 eV of it, so in a larger cell the band may take its electrons."]}], "notes": ["The search went on past any minimum in which its electrons stayed on the same two metals, or in the same lone pair of a Sn, Sb or Ge, and counted that as its own site."]}], "note_on_the_runs": "A run of rough relaxations has up to four, with the time of all and the steps of the longest.", "run_times": ["rough r²SCAN relaxations of a search, in our DFT code, 8 runs (144 atoms): 519 to 2,916 s each on 4 vCPUs (AMD EPYC, Intel Xeon).", "rough r²SCAN bands, with their saddles and descents, in our DFT code, 49 runs (144 atoms): 188 to 5,861 s each on 4 vCPUs (AMD EPYC, Intel Xeon).", "r²SCAN saddle search and single point, in our DFT code, 5 runs (144 atoms): 160 to 602 s each on 8 vCPUs (AMD EPYC, Intel Xeon).", "single points in HSE06, DD-PBE0, HISS, with the search for lower states, in our DFT code, 3 runs (144 atoms): 492 to 1,542 s each on 16 vCPUs (AMD EPYC, Intel Xeon).", "HSE06 saddle search and single point, in our DFT code, 4 runs (144 atoms): 525 to 1,381 s each on 16 vCPUs (AMD EPYC, Intel Xeon).", "r²SCAN relaxation and single point, in our DFT code, 4 runs (144 atoms): 134 to 239 s each on 8 vCPUs (AMD EPYC, Intel Xeon).", "HSE06 relaxation and single point, in our DFT code (144 atoms): 279 s on 16 vCPUs (AMD EPYC).", "the whole cell's rough r²SCAN force constants, by finite differences, in our DFT code, 8 runs (144 atoms): 123 to 149 s each on one H100.", "single points in HSE06, DD-PBE0, HISS, with the search for lower states, in our DFT code, 4 runs (144 atoms): 37 to 50 s each on one H100.", "HSE06 relaxation and single point, in our DFT code, 3 runs (144 atoms): 20 to 24 s each on one H100.", "single points in HSE06, DD-PBE0, HISS, with the search for lower states, in our DFT code (144 atoms): 1,214 s on 32 vCPUs (AMD EPYC).", "single points in r²SCAN, HSE06, DD-PBE0, HISS, with the search for lower states, in our DFT code, 4 runs (144 atoms): 36 to 57 s each on one H100."]}